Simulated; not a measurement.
{"series": "Covers on the 0.62 nm (111) film of NiSi2 (fluorite) with both faces ending in Si that, as cut, lies 0.78 Å above the next layer, of Ni", "what_changes": "the element on its upper face, at 8.0 atoms per nm²", "about": "These values are gathered from the members' own records, and the series may have further members that aren't given here. A pair of members is compared in the methods that have both. The methods disagree on it if two put it in opposite orders, each by more than any stated margin, and it's otherwise too close to tell if one is within that margin. Signs are counted likewise. A percentage is null where the mean size is within the margin. Agreement between methods doesn't show that they're right.", "quantities": [{"quantity": "the change in the ballistic conductance along [10-1], in % of the bare film's", "methods_and_checks": ["Plane-wave DFT in VASP, for perfect, free-standing cuts through the crystal, relaxed in r²SCAN, and scaled to each other method's lattice. The cover has one atom in each repeat of the bare film, or 8.0 per nm². It's perfectly ordered, so it changes the bands but scatters nothing. Its atoms lie 3.8 Å apart, in rows that are 3.3 Å apart and run at 60° to [10-1] and 30° to [1-21]. Sizes are nominal. The ballistic conductance counts the open channels at 300 K, and isn't a resistivity. It hasn't been checked against measurements."], "members": [{"member": "Cl", "note": "Of the bare film. It has moments in r²SCAN, unlike the bulk in these runs. r²SCAN tends to overestimate a metal's moments, so they may be too large or spurious. Of the bare film. Only r²SCAN's values are of a state with spin, as the other methods' final runs have none, which is part of their spread. Of the bare film. Of the bare film. In r²SCAN two starts ended in different states of the spins. ", "r²SCAN": 25.0, "PBEsol": 6.0, "RPBE": -1.0}, {"member": "F", "note": "Of the bare film. It has moments in r²SCAN, unlike the bulk in these runs. r²SCAN tends to overestimate a metal's moments, so they may be too large or spurious. Of the bare film. Only r²SCAN's values are of a state with spin, as the other methods' final runs have none, which is part of their spread. Of the bare film. Of the bare film. In r²SCAN two starts ended in different states of the spins. ", "r²SCAN": 29.0, "PBEsol": 9.0, "RPBE": 2.0}, {"member": "H", "note": "It has moments in r²SCAN, unlike the bulk in these runs. r²SCAN tends to overestimate a metal's moments, so they may be too large or spurious. Of the bare film. Only r²SCAN's values are of a state with spin, as the other methods' final runs have none, which is part of their spread. Of the bare film. Of the bare film. In r²SCAN two starts ended in different states of the spins. ", "r²SCAN": 4.0, "PBEsol": -14.0, "RPBE": -18.0}, {"member": "N", "note": "In r²SCAN the cover is unstable to its molecules at this coverage. Of the bare film. It has moments in r²SCAN, unlike the bulk in these runs. r²SCAN tends to overestimate a metal's moments, so they may be too large or spurious. Of the bare film. Only r²SCAN's values are of a state with spin, as the other methods' final runs have none, which is part of their spread. Of the bare film. Of the bare film. In r²SCAN two starts ended in different states of the spins. ", "r²SCAN": -24.0, "PBEsol": -35.0, "RPBE": -38.0}, {"member": "O", "note": "Of the bare film. It has moments in r²SCAN, unlike the bulk in these runs. r²SCAN tends to overestimate a metal's moments, so they may be too large or spurious. Of the bare film. Only r²SCAN's values are of a state with spin, as the other methods' final runs have none, which is part of their spread. Of the bare film. Of the bare film. In r²SCAN two starts ended in different states of the spins. ", "r²SCAN": -23.0, "PBEsol": -30.0, "RPBE": -31.0}], "agreement": {"margin": 3.0, "all methods": {"on_each_member's_sign": {"agree": 2, "disagree": 1, "too_close_to_tell": 2}, "on_each_pair's_order": {"agree": 8, "disagree": 0, "too_close_to_tell": 2}}, "PBEsol against r²SCAN": {"on_each_member's_sign": {"agree": 4, "disagree": 1}, "on_each_pair's_order": {"agree": 8, "disagree": 0, "too_close_to_tell": 2}, "mean_difference": -15.0, "mean_absolute_difference_as_percent_of_the_mean_size": 71.4, "mean_absolute_difference_in_changes_between_members_as_percent_of_their_mean_size": 22.1}, "RPBE against r²SCAN": {"on_each_member's_sign": {"agree": 2, "disagree": 1, "too_close_to_tell": 2}, "on_each_pair's_order": {"agree": 8, "disagree": 0, "too_close_to_tell": 2}, "mean_difference": -19.4, "mean_absolute_difference_as_percent_of_the_mean_size": 92.4, "mean_absolute_difference_in_changes_between_members_as_percent_of_their_mean_size": 32.5}}}, {"quantity": "the change in the ballistic conductance along [1-21], in % of the bare film's", "methods_and_checks": ["Plane-wave DFT in VASP, for perfect, free-standing cuts through the crystal, relaxed in r²SCAN, and scaled to each other method's lattice. The cover has one atom in each repeat of the bare film, or 8.0 per nm². It's perfectly ordered, so it changes the bands but scatters nothing. Its atoms lie 3.8 Å apart, in rows that are 3.3 Å apart and run at 60° to [10-1] and 30° to [1-21]. Sizes are nominal. The ballistic conductance counts the open channels at 300 K, and isn't a resistivity. It hasn't been checked against measurements."], "members": [{"member": "Cl", "note": "Of the bare film. It has moments in r²SCAN, unlike the bulk in these runs. r²SCAN tends to overestimate a metal's moments, so they may be too large or spurious. Of the bare film. Only r²SCAN's values are of a state with spin, as the other methods' final runs have none, which is part of their spread. Of the bare film. Of the bare film. In r²SCAN two starts ended in different states of the spins. ", "r²SCAN": 27.0, "PBEsol": 6.0, "RPBE": -1.0}, {"member": "F", "note": "Of the bare film. It has moments in r²SCAN, unlike the bulk in these runs. r²SCAN tends to overestimate a metal's moments, so they may be too large or spurious. Of the bare film. Only r²SCAN's values are of a state with spin, as the other methods' final runs have none, which is part of their spread. Of the bare film. Of the bare film. In r²SCAN two starts ended in different states of the spins. ", "r²SCAN": 30.0, "PBEsol": 9.0, "RPBE": 2.0}, {"member": "H", "note": "It has moments in r²SCAN, unlike the bulk in these runs. r²SCAN tends to overestimate a metal's moments, so they may be too large or spurious. Of the bare film. Only r²SCAN's values are of a state with spin, as the other methods' final runs have none, which is part of their spread. Of the bare film. Of the bare film. In r²SCAN two starts ended in different states of the spins. ", "r²SCAN": 5.0, "PBEsol": -16.0, "RPBE": -20.0}, {"member": "N", "note": "In r²SCAN the cover is unstable to its molecules at this coverage. Of the bare film. It has moments in r²SCAN, unlike the bulk in these runs. r²SCAN tends to overestimate a metal's moments, so they may be too large or spurious. Of the bare film. Only r²SCAN's values are of a state with spin, as the other methods' final runs have none, which is part of their spread. Of the bare film. Of the bare film. In r²SCAN two starts ended in different states of the spins. ", "r²SCAN": -4.0, "PBEsol": -19.0, "RPBE": -22.0}, {"member": "O", "note": "Of the bare film. It has moments in r²SCAN, unlike the bulk in these runs. r²SCAN tends to overestimate a metal's moments, so they may be too large or spurious. Of the bare film. Only r²SCAN's values are of a state with spin, as the other methods' final runs have none, which is part of their spread. Of the bare film. Of the bare film. In r²SCAN two starts ended in different states of the spins. ", "r²SCAN": -31.0, "PBEsol": -40.0, "RPBE": -42.0}], "agreement": {"margin": 3.0, "all methods": {"on_each_member's_sign": {"agree": 2, "disagree": 1, "too_close_to_tell": 2}, "on_each_pair's_order": {"agree": 8, "disagree": 0, "too_close_to_tell": 2}}, "PBEsol against r²SCAN": {"on_each_member's_sign": {"agree": 4, "disagree": 1}, "on_each_pair's_order": {"agree": 8, "disagree": 0, "too_close_to_tell": 2}, "mean_difference": -17.4, "mean_absolute_difference_as_percent_of_the_mean_size": 89.7, "mean_absolute_difference_in_changes_between_members_as_percent_of_their_mean_size": 19.6}, "RPBE against r²SCAN": {"on_each_member's_sign": {"agree": 2, "disagree": 1, "too_close_to_tell": 2}, "on_each_pair's_order": {"agree": 8, "disagree": 0, "too_close_to_tell": 2}, "mean_difference": -22.0, "mean_absolute_difference_as_percent_of_the_mean_size": 113.4, "mean_absolute_difference_in_changes_between_members_as_percent_of_their_mean_size": 28.8}}}]}